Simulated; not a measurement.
{"formula": "LuRu3O9", "space_group": "P2_1/m", "property": "lattice thermal conductivity", "of": {"temperature_K": 300}, "method": {"name": "harmonic phonons by finite displacements in r²SCAN", "program": "Our DFT code for the forces and phonopy 4.13 for the interpolation, with our own scripts for the force constants and sums", "known_error": "In our tests of r²SCAN, 11 of 136 crystals with a measured structure had an imaginary mode, and in 7 crystals whose lowest mode was at 20i to 73i cm⁻¹, VASP's lay within 9 cm⁻¹ of it."}, "notes": ["Wavevectors q are in the reciprocal axes of the conventional cell.", "The remaining notes are on the crystal's structure and ground state.", "r²SCAN can choose the wrong magnetic order, or give one to a crystal that really has none."], "caution": "Some of these results are doubtful; see the notes after them.", "structure": {"cell": {"a": 5.101, "b": 7.23, "c": 7.981, "beta": 94.18}, "sites": [["Lu", "2e", 0.0343, 0.25, 0.4319], ["Ru", "2a", 0, 0, 0], ["Ru", "4f", 0.4633, 0.0045, 0.6939], ["O", "2e", 0.11, 0.25, 0.9848], ["O", "2e", 0.3237, 0.25, 0.6601], ["O", "2e", 0.4065, 0.25, 0.305], ["O", "4f", 0.1467, 0.5676, 0.7864], ["O", "4f", 0.2552, 0.5437, 0.4694], ["O", "4f", 0.3222, 0.5603, 0.1203]], "relaxed_in": "r²SCAN", "starting_structure": "a guess, made by putting other elements into another crystal's structure, and relaxing or resizing it with learned potentials"}, "values": {"conductivity_W_per_m_K": null}, "ground_state": {"method": "r²SCAN", "program": "our DFT code", "energy_above_hull_meV_per_atom": 0, "magnetic_order": "antiferromagnetic"}, "notes_on_the_results": {"notes": ["No conductivity was calculated, since the Boltzmann equation needs every phonon to be real.", "There are imaginary modes at 4 of the 8 wavevectors that were calculated. The lowest calculated mode is 106i cm⁻¹ at q = (0, 0, 1/2). It has 78% of its kinetic energy on Ru and 22% on O, and moves the atoms mostly along b. Ru moves furthest. So the crystal would distort at 0 K, unless zero-point motion prevents it. Heat can make such a structure stable, which harmonic phonons can't show.", "The remaining notes are on the crystal's structure and ground state.", "Without a U, the gap in r²SCAN of a compound with moments on an open d shell can be several times too narrow.", "The ground state leaves out spin–orbit coupling, which is strong on Ru, and can change or remove the moments, and with them the order and any gap."]}, "run_times": {"this_property": ["Our DFT code, r²SCAN single point, 196 runs (spin-polarised): from 93 s (52 atoms, 96 k-points) to 6.9 min (104 atoms, 48 k-points) on 16 vCPUs (AMD EPYC), summing to 14 h.", "Our DFT code, PBEsol+U single point, 3 runs (52 atoms, spin-polarised): from 16 s (20 k-points) to 55 s (96 k-points) on 16 vCPUs (AMD EPYC), summing to 1.8 min.", "Our DFT code, PBEsol+U relaxation (52 atoms, 32 k-points, spin-polarised, 5 steps): 37 s on 16 vCPUs (AMD EPYC).", "Our DFT code, PBEsol+U single point with band energies, 3 runs (52 atoms, 72 k-points, spin-polarised): from 67 s (bands at 34 k-points) to 2.4 min (bands at 93 k-points) on 16 vCPUs (AMD EPYC), summing to 4.8 min.", "Our DFT code, PBEsol+U DFPT permittivity and Born charges with their ground state (52 atoms, 72 k-points, spin-polarised): 1.9 h on 32 vCPUs (Intel Xeon).", "phonopy, phonon spectrum and thermal properties from given force constants (26 atoms): 7 s on 4 vCPUs (AMD EPYC).", "phonopy, phonon density of states from given force constants (26 atoms): 3 s on 4 vCPUs (AMD EPYC).", "Together these used 288 vCPU-hours."]}}